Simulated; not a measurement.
{"title": "Ordered monolayers of R–PO(OH)₂ (R = 11-aminoundecyl) on bare Al(111)", "method": "Plane-wave PAW DFT in VASP 6.6.1, at 0 K with no vibrations. rev-vdW-DF2 relaxed the structures, and r²SCAN+rVV10, optB88-vdW and BEEF-vdW are single points on those. The three vdW-DFs use VASP's recommended PAW datasets at 500 eV, and r²SCAN+rVV10 harder ones at 600 eV. The single points have real-space projectors, a dipole correction and on a metal a finer mesh of k-points than the relaxations. Smearing is Gaussian, of 0.15 eV on a metal and otherwise 0.03, and energies are extrapolated to none. At each density, rigid molecules with extended chains were packed from random starts, the learned potential PET-MAD-S with D3 relaxed and varied the best of those, and DFT relaxed the lowest few. The free molecule is the lowest of up to four conformers, with its chain extended. A second search on the potential began from the lowest arrangements of the heads and their protons that it had found with ethyl tails.", "known_errors": "This kind of calculation missed our marks against measured monolayers, each of which was compared at its measured density, or else at the one with the lowest energy per molecule. For 33 layers the change of work function was off by 0.5 to 0.6 eV (69 to 87%, by the functional), mostly too negative, which is about as poor as guessing one value. Only 8 of those were measured from a clean face, and there rev-vdW-DF2 was off by 0.4 eV (56%). The tilts of 22 were off by 23° (109%), mostly too large. The thicknesses of 13 were off by 18%, and the densities of 18 by 19%, both mostly too small. The energies are unchecked. A second, harder search of 55 random layers found a packing over 0.1 eV lower for 3 of them, by up to 0.3 eV (16%). It moved their changes of work function, which depend strongly on the packing, by about 0.14 eV (12%) on average, and by up to 1.6 eV. Finer k-points moved 16 layers' energies by at most 0.02 eV (0.3% on average). The layer is a perfect crystal with at most three molecules in its cell, on a flat face. So small a cell can space the heads unevenly, which overstates a layer's crowding. A real layer has disordered chains, domains and pinholes, and may rebuild the face, as thiolates do on Cu, Ag and Au by binding adatoms. The search started from the stated form of the head, with acidic protons free to move, so another form may be lower. No barrier to forming the layer, or to its falling apart, was calculated. The energies leave out the entropy that a gas loses on binding, and any solvent, so they don't by themselves say which density forms. ", "face": {"name": "bare Al(111)", "made": "The slab was cut from the bulk crystal, with 4 atomic layers. The lowest 2 are held at the bulk's places. It keeps the lattice constants of r²SCAN+rVV10, and was relaxed again in each layer's own cell.", "known_error": "This slab is thin: in single points with six more planes, three layers bound 0.05 to 0.14 eV (3 to 4%) more weakly, and their changes of work function were up to 0.1 eV (8%) more negative."}, "molecule": {"formula": "C₁₁H₂₆NO₃P", "smiles": "OP(=O)(O)CCCCCCCCCCCN", "R": "11-aminoundecyl"}, "equation": "R–PO(OH)₂ → RPO₃H* + ½ H₂", "notation": "* marks what is on the face, and a negative energy is downhill from the clean face and the gas. A tilt is from the face's normal, and the thickness runs from the clean face's highest atom to each molecule's highest, both other than H, and is averaged over the cell's molecules. The change of work function is that of the vacuum level over the face, against that under the slab.", "layers": [{"molecules_per_nm²": 4.84, "area_per_molecule_Å²": 20.7, "molecules_in_the_cell": 1, "k_points": "10×10", "energy_of_the_equation_per_molecule_eV": {"rev-vdW-DF2": -3.37, "r²SCAN+rVV10": -3.45, "optB88-vdW": -3.95, "BEEF-vdW": -2.75}, "energy_per_area_in_rev-vdW-DF2_eV_per_nm²": -16.3, "change_of_work_function_eV": {"rev-vdW-DF2": -2.21, "r²SCAN+rVV10": -2.34, "optB88-vdW": -2.16, "BEEF-vdW": -2.13}, "work_function_of_the_clean_slab_eV": {"rev-vdW-DF2": 4.32, "r²SCAN+rVV10": 4.21, "optB88-vdW": 4.26, "BEEF-vdW": 4.32}, "tilt_of_each_tail_degrees": [35], "thickness_Å": 15.6, "gauche_bonds_within_the_cell's_tails": 0, "each_molecule's_bonds_to_the_face_Å": ["O–Al 1.92, O–Al 2.00"], "packings_relaxed_with_the_potential": 231, "DFT's_other_packings_above_it_eV_per_molecule": [0.04, 0.04]}, {"molecules_per_nm²": 4.15, "area_per_molecule_Å²": 24.1, "molecules_in_the_cell": 2, "k_points": "4×9", "energy_of_the_equation_per_molecule_eV": {"rev-vdW-DF2": -3.42, "r²SCAN+rVV10": -3.45, "optB88-vdW": -4.0, "BEEF-vdW": -2.88}, "energy_per_area_in_rev-vdW-DF2_eV_per_nm²": -14.2, "change_of_work_function_eV": {"rev-vdW-DF2": -2.12, "r²SCAN+rVV10": -2.25, "optB88-vdW": -2.09, "BEEF-vdW": -2.04}, "work_function_of_the_clean_slab_eV": {"rev-vdW-DF2": 4.23, "r²SCAN+rVV10": 4.15, "optB88-vdW": 4.21, "BEEF-vdW": 4.27}, "tilt_of_each_tail_degrees": [46, 45], "thickness_Å": 14.0, "gauche_bonds_within_the_cell's_tails": 0, "each_molecule's_bonds_to_the_face_Å": ["O–Al 1.91, O–Al 2.00", "O–Al 1.89, O–Al 2.00"], "packings_relaxed_with_the_potential": 239, "DFT's_other_packings_above_it_eV_per_molecule": [0.1, 0.21, 0.23]}, {"molecules_per_nm²": 3.63, "area_per_molecule_Å²": 27.6, "molecules_in_the_cell": 1, "k_points": "7×8", "energy_of_the_equation_per_molecule_eV": {"rev-vdW-DF2": -3.44, "r²SCAN+rVV10": -3.44, "optB88-vdW": -4.0, "BEEF-vdW": -2.97}, "energy_per_area_in_rev-vdW-DF2_eV_per_nm²": -12.5, "change_of_work_function_eV": {"rev-vdW-DF2": -2.33, "r²SCAN+rVV10": -2.44, "optB88-vdW": -2.3, "BEEF-vdW": -2.25}, "work_function_of_the_clean_slab_eV": {"rev-vdW-DF2": 4.3, "r²SCAN+rVV10": 4.17, "optB88-vdW": 4.23, "BEEF-vdW": 4.29}, "tilt_of_each_tail_degrees": [51], "thickness_Å": 12.5, "gauche_bonds_within_the_cell's_tails": 0, "each_molecule's_bonds_to_the_face_Å": ["O–Al 1.91, O–Al 1.98"], "packings_relaxed_with_the_potential": 239, "DFT's_other_packings_above_it_eV_per_molecule": [0.03, 0.04]}], "between_the_densities": {"molecules_per_nm²_with_the_lowest_energy_per_molecule": {"rev-vdW-DF2": 3.63, "r²SCAN+rVV10": 4.84, "optB88-vdW": 4.15, "BEEF-vdW": 3.63}, "one_density_is_within_0.05_eV_of_the_lowest_in_every_method": true, "energy_of_each_added_molecule_eV": {"from 3.63 to 4.15 per nm²": {"rev-vdW-DF2": -3.3, "r²SCAN+rVV10": -3.5, "optB88-vdW": -4.0, "BEEF-vdW": -2.3}, "from 4.15 to 4.84 per nm²": {"rev-vdW-DF2": -3.1, "r²SCAN+rVV10": -3.5, "optB88-vdW": -3.6, "BEEF-vdW": -2.0}}, "note": "An added molecule's energy is a small difference between two layers, which magnifies their errors several times."}, "structure_of_one_layer": {"molecules_per_nm²": 4.84, "cell_Å": [[-4.23, -2.442, 0.0], [0.0, -4.885, 0.0], [0.0, 0.0, 42.0]], "atoms_Å": ["Al -2.82 -3.26 1.00 held", "Al -1.41 -4.07 3.30 held", "Al -0.05 0.02 5.71", "Al -2.82 -3.27 7.89", "Al -1.41 -0.81 1.00 held", "Al 0.00 -1.63 3.30 held", "Al -2.83 -4.93 5.72", "Al -1.41 -0.82 8.27", "Al 0.00 -3.26 1.00 held", "Al -2.82 -1.63 3.30 held", "Al -1.39 -2.42 5.70", "Al -0.03 -3.25 8.25", "O 2.70 -3.40 10.27", "P 1.35 -3.73 10.93", "O 0.15 -3.17 10.16", "O 1.15 -5.32 11.06", "C 1.34 -3.14 12.63", "C 0.03 -3.48 13.34", "C -0.10 -2.83 14.72", "C -1.40 -3.18 15.42", "C -1.56 -2.53 16.79", "C -2.86 -2.89 17.50", "C -3.01 -2.25 18.87", "C -4.31 -2.63 19.59", "C -4.46 -1.99 20.96", "C -5.74 -2.42 21.69", "C -5.89 -1.80 23.07", "N -7.06 -2.37 23.76", "H 0.23 -5.61 10.79", "H 2.21 -3.59 13.14", "H 1.50 -2.05 12.59", "H -0.06 -4.58 13.45", "H -0.82 -3.17 12.70", "H -0.03 -1.73 14.61", "H 0.76 -3.12 15.35", "H -2.26 -2.90 14.78", "H -1.46 -4.28 15.53", "H -1.50 -1.43 16.68", "H -0.70 -2.81 17.44", "H -2.92 -4.00 17.60", "H -3.72 -2.61 16.86", "H -2.15 -2.52 19.51", "H -2.97 -1.14 18.77", "H -4.35 -3.74 19.69", "H -5.17 -2.36 18.95", "H -3.59 -2.23 21.59", "H -4.46 -0.89 20.85", "H -5.74 -3.53 21.79", "H -6.62 -2.17 21.07", "H -5.94 -0.69 22.97", "H -5.00 -2.02 23.68", "H -7.92 -2.13 23.26", "H -7.15 -1.97 24.70"]}, "run_times": ["rev-vdW-DF2 relaxation of a molecule in VASP, with the learned potential PET-MAD-S choosing the steps, 4 runs (42 atoms): 250 to 518 s each on 32 vCPUs (AMD EPYC, Intel Xeon).", "single points of a molecule in VASP, in rev-vdW-DF2, optB88-vdW, BEEF-vdW (42 atoms): 497 s on 32 vCPUs (AMD EPYC).", "single points of a molecule in VASP, in r²SCAN+rVV10 (42 atoms): 528 s on 32 vCPUs (Intel Xeon).", "rev-vdW-DF2 relaxation of a molecule in VASP, with the learned potential PET-MAD-S choosing the steps (2 atoms): 160 s on 8 vCPUs (AMD EPYC).", "single points of a molecule in VASP, in rev-vdW-DF2, optB88-vdW, BEEF-vdW (2 atoms): 206 s on 8 vCPUs (AMD EPYC).", "single points of a molecule in VASP, in r²SCAN+rVV10 (2 atoms): 183 s on 8 vCPUs (AMD EPYC).", "search over packings with the learned potential PET-MAD-S and D3, 12 runs (24 to 57 atoms): 143 to 667 s each on 16 vCPUs (AMD EPYC, Intel Xeon).", "rev-vdW-DF2 relaxation in VASP, with the learned potential PET-MAD-S choosing the steps, 11 runs (53 to 110 atoms): 462 to 3,843 s each on 32 vCPUs (AMD EPYC, Intel Xeon).", "rev-vdW-DF2 relaxation in VASP, with the learned potential PET-MAD-S choosing the steps, 7 runs (12 to 28 atoms): 393 to 1,091 s each on 16 vCPUs (AMD EPYC).", "single points in VASP, in rev-vdW-DF2, optB88-vdW, BEEF-vdW, 4 runs (53 to 110 atoms): 1,060 to 3,372 s each on 32 vCPUs (AMD EPYC, Intel Xeon).", "single points in VASP, in r²SCAN+rVV10, 6 runs (12 to 110 atoms): 419 to 2,672 s each on 32 vCPUs (AMD EPYC, Intel Xeon).", "single points in VASP, in rev-vdW-DF2, with spin, 3 runs (53 to 110 atoms): 424 to 856 s each on 32 vCPUs (AMD EPYC, Intel Xeon).", "single points in VASP, in rev-vdW-DF2, optB88-vdW, BEEF-vdW, 4 runs (12 to 28 atoms): 534 to 1,054 s each on 16 vCPUs (AMD EPYC).", "search over packings with the learned potential PET-MAD-S and D3, 6 runs (52 to 110 atoms): 304 to 899 s each on 32 vCPUs (AMD EPYC, Intel Xeon)."]}